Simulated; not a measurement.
{"formula": "RbPb2Cl5", "space_group": "P2_1/c", "property": "relaxed structure and ground state", "method": {"name": "PBE0", "program": "dft", "in_general": "The crystal is relaxed with density functional theory in a plane-wave PAW code, using PBE0, a hybrid functional with a quarter of exact exchange, with spin. DFT starts from a learned potential's guess (PET-MAD or PET-OMat) where that lies near the starting structure, and from the starting structure too where the guess goes far. A few collinear magnetic orders are tried wherever a moment survives, and the relaxation keeps the starting symmetry unless such an order lowers it. All this is at 0 K, for perfectly ordered crystals, without zero-point energy, spin–orbit coupling, a Hubbard U or long-range dispersion forces. Here r²SCAN relaxes each crystal first and searches its magnetic orders. PBE0 then relaxes it again on a coarser k-mesh, and its energy is corrected to the usual mesh by the change that r²SCAN shows between the two. In HSE06, where we tested it, that leaves an error of about 2 meV per atom in an insulator, and up to 20 in a metal. Where both functionals give a crystal no moments and a gap of over 0.15 eV, and r²SCAN shows that the coarser mesh displaces its structure, that is corrected in the same way.", "caveats": ["Spin–orbit coupling, which is left out, may narrow this gap. In our tests on 186 insulators with lead, pooled over methods from PBE and r²SCAN to hybrids and G₀W₀, it took 0.3 eV off the gap in the median, and up to 1.4."]}, "structure": {"cell": {"a": 9.037, "b": 8.216, "c": 12.722, "beta": 90.41}, "sites": [["Rb", "4e", 0.012, 0.0557, 0.3308], ["Pb", "4e", 0.2459, 0.5592, 0.4963], ["Pb", "4e", 0.4878, 0.0138, 0.6734], ["Cl", "4e", 0.039, 0.1783, 0.0712], ["Cl", "4e", 0.2662, 0.1425, 0.8105], ["Cl", "4e", 0.2714, 0.6842, 0.7157], ["Cl", "4e", 0.2886, 0.5467, 0.9968], ["Cl", "4e", 0.4583, 0.1621, 0.1018]], "relaxed_in": "PBE0", "starting_structure": "a guess, made by putting other elements into another crystal's structure, and relaxing or resizing it with learned potentials", "before_relaxation": {"space_group": "P2_1/c", "cell": {"a": 9.014, "b": 8.106, "c": 12.666, "beta": 90.12}, "sites": [["Rb", "4e", 0.0114, 0.0579, 0.3317], ["Pb", "4e", 0.2475, 0.5637, 0.4949], ["Pb", "4e", 0.4895, 0.0015, 0.6751], ["Cl", "4e", 0.0392, 0.1801, 0.0738], ["Cl", "4e", 0.2688, 0.1462, 0.8108], ["Cl", "4e", 0.2717, 0.6862, 0.7178], ["Cl", "4e", 0.2874, 0.5456, 0.9974], ["Cl", "4e", 0.4582, 0.1634, 0.1008]]}}, "values": {"volume_Å3_per_atom": 29.52, "density_g_per_cm3": 4.76, "formation_energy_eV_per_atom": -1.486, "band_gap_eV": 5.34, "least_direct_gap_eV": 5.47, "magnetic_order": "none"}, "notes_on_the_results": {"notes": ["Relaxed RbPb₂Cl₅: space group P2_1/c, 32 atoms in the primitive cell, 29.52 Å³ per atom, 4.76 g/cm³", "Neighbours: Rb has 9 Cl at 3.37 to 3.76 Å. Pb1 has 7 Cl at 2.87 to 3.26 Å. Pb2 has 7 Cl at 2.83 to 3.39 Å [1 more Cl at 3.78 Å]. Cl1 has 2 Pb at 2.87 and 2.88 Å (105° apart) and 3 Rb (1 at 3.37, 1 at 3.46 and 1 at 3.76 Å). Cl2 has 2 Pb at 2.87 and 2.89 Å (110° apart) and 2 Rb at 3.39 and 3.48 Å. Cl3 has 3 Pb (1 at 2.94, 1 at 2.98 and 1 at 3.39 Å, the nearest two 110° apart) and 2 Rb at 3.38 and 3.40 Å. Cl4 has 3 Pb (1 at 2.91, 1 at 2.98 and 1 at 3.26 Å) and 2 Rb at 3.37 and 3.50 Å. Cl5 has 4 Pb at 2.83 to 3.24 Å.", "Formation energy: −1.486 eV per atom, from bcc Rb (space group Im-3m), fcc Pb (space group Fm-3m) and Cl₂ molecules.", "Magnetism: no moments.", "r²SCAN had relaxed the crystal to 28.68 Å³ per atom.", "Band gap (PBE0): 5.34 eV, indirect, from Γ to a point near k = (0.11, 0.4, 0.33). The least direct gap is 5.47 eV, at a point near k = (0.13, 0.3, 0.26). Spin–orbit coupling, which is left out, may narrow this gap. In our tests on 186 insulators with lead, pooled over methods from PBE and r²SCAN to hybrids and G₀W₀, it took 0.3 eV off the gap in the median, and up to 1.4. On this structure r²SCAN's gap is 4.10 eV, and its least direct gap is 4.23 eV. Here k is in the reciprocal axes of the conventional cell."]}, "run_times": {"this_calculation": ["The learned potential PET-MAD, first guess at the structure, which DFT may not use (32 atoms): 14 s on 4 vCPUs (AMD EPYC).", "r²SCAN single point, 2 runs (32 atoms): 15 s (48 k-points) and 25 s (12 k-points, spin-polarised) on 16 vCPUs.", "r²SCAN single point (32 atoms, 4 k-points): 19 s on 4 vCPUs (AMD EPYC).", "r²SCAN relaxation, 2 runs (32 atoms): 11 s (12 k-points, 5 steps) and 36 s (48 k-points, 2 steps) on 16 vCPUs.", "PBE0 relaxation (32 atoms, 4 k-points, 6 steps): 64 s on 16 vCPUs (AMD EPYC).", "r²SCAN single point with band energies, 3 runs (32 atoms, 12 k-points): from 26 s (bands at 77 k-points) to 57 s (bands at 81 k-points) on 16 vCPUs, summing to 2.0 min.", "PBE0 single point with band energies (32 atoms, 8 k-points, bands at 2 k-points): 70 s on 32 vCPUs (AMD EPYC).", "Together these used 1.9 vCPU-hours."]}}